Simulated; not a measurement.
{"material": "P-1 Te₃SeO₈(001) on C2/c ZrMo₂O₈(001)", "family": "junctions of semiconductors and insulators", "design": {"substrate": "ZrMo2O8", "film": "Te3SeO8", "fit": 1}, "method": "One abrupt interface between two stoichiometric slabs in vacuum, at 0 K, with the film strained to the substrate. Indices are on the axes of each space group's standard setting. Each crystal was relaxed beforehand in r²SCAN+rVV10 in VASP. The learned potential PET-MAD ranked its faces and endings, and with D3 chose the arrangement, and but for magnetic metals and some other magnets set the film's thinning and inner displacements and each slab's far face, which DFT holds as they are. r²SCAN+rVV10 in our DFT code (PAW, 480 eV, dipole correction) relaxed up to 6 Å on each side of the interface, and the same atoms of each slab alone, for up to three pairs of endings. The values are those of the pair with the highest work of separation less the cost of its two cuts, which is the potential's less what the bare slabs gain in DFT. Band edges are those of the unstrained bulk crystals in HSE06, plus any spin–orbit shift from r²SCAN in VASP, lined up by the atoms' potentials in each slab's middle, and followed to the interface along any field there.", "check_against_measurements": {"summary": "The valence offsets were compared with published measurements on 103 pairs, whatever face was measured, and the conduction offsets on 40, many of them derived from measured gaps. They were 0.91 and 0.93 eV off (root mean square). Half of the valence offsets were within 0.38 eV, but 19 missed by over 1 eV, and the worst by 3.9 eV. Sorted afterwards, those with a face that is said to be made neutral by a partly filled plane, or with a warning of a field, did no better than predicting no change, and those with a gap of over 6 eV were about 1.2 eV off. The work and the dipole are unchecked. About a fifth of the library was added after this comparison: most of its magnets, ordered alloys and semimetals, every crystal of over 24 atoms, and those with Pr, Nd or a noble gas.", "properties": {"valence offset": {"bar": "missed, with a mean error in a change of 0.92 eV, against a bar of 0.35 and 1.76 for predicting no change", "least_change_taken_as_resolved": "0.95 eV"}, "conduction offset": {"bar": "missed, with a mean error in a change of 0.70 eV, against a bar of 0.35 and 1.42 for predicting no change", "least_change_taken_as_resolved": "0.95 eV"}}}, "warnings": ["Nothing tests how far the two crystals would react in time, or whether this interface could be grown. Other faces, endings or oxygen contents can give very different values."], "caution": "Some of these results are doubtful; see the notes after them.", "substrate": {"formula": "ZrMo2O8", "space_group": "C2/c", "lattice_lengths_A": [11.479, 7.852, 7.46], "face": "(001)", "cells_in_the_ending": 1, "outer_planes_before_relaxing": "O₂, O₂ at 0.8 Å, ZrMo₂ at 1.2 Å, O₂ at 1.6 Å", "on_the_relaxed_bare_face": "each element's outermost atom lies at a depth of 0.0 Å for O, 1.2 Å for Zr and 1.2 Å for Mo", "hse06_gap_eV": 4.33, "r2scan_rvv10_gap_without_spin_orbit_coupling_eV": 3.3, "spin_orbit_coupling_included": true, "bare_ionisation_energy_eV": 9.1, "bare_electron_affinity_eV": 4.77}, "film": {"formula": "Te3SeO8", "space_group": "P-1", "lattice_lengths_A": [4.82, 6.884, 11.48], "face": "(001)", "cells_in_the_ending": 1, "outer_planes_before_relaxing": "SeO, O at 0.8 Å, TeO₂ at 1.5 Å, TeO₂ at 2.8 Å", "on_the_relaxed_bare_face": "each element's outermost atom lies at a depth of 0.0 Å for O, 0.3 Å for Se and 1.4 Å for Te", "note": "The lattice lengths are the unstrained crystal's, and the bare levels the strained film's.", "hse06_gap_eV": 3.92, "r2scan_rvv10_gap_without_spin_orbit_coupling_eV": 3.23, "spin_orbit_coupling_included": true, "bare_ionisation_energy_eV": 6.83, "bare_electron_affinity_eV": 2.91}, "fit": "3 cells of Te₃SeO₈(001) on 2 of ZrMo₂O₈(001), with [1-10] along [1-10], in 90.1 Å² and 276 atoms; the film is strained by +0.7% and −4.2% in the plane and +1.4% along its normal", "values": {"valence_offset_eV": 1.09, "conduction_offset_eV": 0.67, "work_of_separation_J_per_m2": 0.37, "shortest_distance_across_A": 2.16, "interface_dipole_eV": -1.18, "alignment": "staggered (type II), with the lower conduction edge in ZrMo₂O₈ and the higher valence edge in Te₃SeO₈"}, "standard_errors": {}, "definitions": {"valence_offset_eV": "The film's valence edge less the substrate's.", "conduction_offset_eV": "The film's conduction edge less the substrate's.", "work_of_separation_J_per_m2": "The energy to part the interface into two relaxed slabs, with the film still strained.", "shortest_distance_across_A": "The shortest distance between an atom of the substrate and one of the film.", "interface_dipole_eV": "How far joining raises the film's levels against the substrate's, from where a common vacuum level puts them."}, "search": ["the learned potential PET-MAD, with D3's dispersion, relaxed 32 placings, and has a work of separation of 0.38 J/m² for this one", "ZrMo₂O₈ ends, before relaxing and in one cell of its face, in O₂, O₂ at 0.8 Å, ZrMo₂ at 1.2 Å, O₂ at 1.6 Å", "Te₃SeO₈ ends, before relaxing and in one cell of its face, in SeO, O at 0.8 Å, TeO₂ at 1.5 Å, TeO₂ at 2.8 Å"], "other_endings": [], "bonding": "shortest distance across 2.16 Å (O–Zr, the film's atom first); contacts within 1.17 times their covalent radii and 0.7 Å of both atoms' shortest: O–Zr 2.2 per nm² at 2.16–2.64 Å", "structure": {"cell_A": [[6.954, 0.0, 0.0], [-1.913, 12.962, 0.0], [0.0, 0.0, 56.0]], "symbols": "O O O O Mo Zr Mo O O O O O O O O Mo Zr Mo O O O O O O O O Mo Zr Mo O O O O O O O O Mo Zr Mo O O O O O O O O Mo Zr Mo O O O O O O O O Mo Zr Mo O O O O O O O O Mo Zr Mo O O O O O O O O Mo Zr Mo O O O O O O O O Mo Zr Mo O O O O O O O O Mo Zr Mo O O O O O O O O Mo Zr Mo O O O O O O O O Mo Zr Mo O O O O O Se O Te O O Te O O Te O O O O Te O O Te O O Te O Se O O Se O Te O O Te O O Te O O O O Te O O Te O O Te O Se O O Se O Te O O Te O O Te O O O O Te O O Te O O Te O Se O O Se O Te O O Te O O Te O O O O Te O O Te O O Te O Se O O Se O Te O O Te O O Te O O O O Te O O Te O O Te O Se O O Se O Te O O Te O O Te O O O O Te O O Te O O Te O Se O", "substrate_atoms": 132, "positions_from_the_learned_potential_A": [[4.47, 0.0, 7.59], [0.13, 1.48, 7.76], [5.86, 3.84, 8.54], [1.57, 4.08, 8.37], [1.29, 12.9, 8.83], [1.99, 6.14, 8.82], [0.29, 2.9, 8.86], [4.04, 5.75, 8.56], [2.8, 1.54, 9.21], [0.14, 5.94, 10.03], [6.6, 1.32, 10.07], [0.45, 3.37, 10.81], [2.42, 5.29, 10.85], [3.98, 3.04, 11.44], [5.2, 5.46, 11.63], [6.64, 1.82, 11.96], [0.35, 5.13, 12.0], [3.69, 4.6, 12.0], [5.27, 0.74, 12.26], [0.99, 0.94, 12.56], [-0.49, 3.33, 13.05], [2.0, 4.55, 13.16], [4.19, 4.44, 13.94], [-0.27, 5.66, 14.05], [2.69, 1.52, 14.6], [5.38, 1.75, 14.87], [2.48, 4.36, 15.08], [5.84, 3.8, 15.13], [4.01, 0.65, 15.18], [0.97, 3.49, 15.38], [2.16, 5.92, 15.66], [3.81, 3.69, 16.2], [5.85, 5.58, 16.32], [4.01, 1.17, 17.09], [6.05, 3.05, 17.21], [0.75, 0.83, 17.76], [1.94, 3.25, 18.03], [5.84, 6.09, 18.23], [4.02, 2.94, 18.28], [0.42, 2.38, 18.33], [4.48, 4.99, 18.54], [0.22, 5.22, 18.81], [3.18, 1.09, 19.36], [5.67, 2.3, 19.47], [0.9, 2.19, 20.25], [3.39, 3.41, 20.36], [1.97, 5.8, 20.89], [4.64, 6.0, 21.16], [6.15, 2.11, 21.4], [2.54, 1.6, 21.39], [3.28, 4.92, 21.46], [4.64, 1.23, 21.76], [5.81, 3.66, 21.98], [0.48, 1.45, 22.55], [2.52, 3.36, 22.57], [3.32, 5.39, 23.38], [2.74, 0.81, 23.4], [0.12, 5.07, 23.94], [5.77, 1.0, 24.79], [2.66, 3.77, 24.49], [0.85, 0.64, 24.64], [4.07, 0.36, 24.59], [1.28, 2.7, 24.89], [4.01, 2.82, 24.94], [2.66, 5.12, 25.66], [2.83, 0.34, 25.89], [0.04, 6.48, 7.59], [2.65, 7.96, 7.76], [1.42, 10.32, 8.54], [4.09, 10.56, 8.37], [5.73, 6.42, 8.83], [4.51, 12.62, 8.82], [2.81, 9.39, 8.86], [-0.4, 12.23, 8.56], [5.32, 8.02, 9.21], [2.66, 12.42, 10.03], [2.17, 7.81, 10.07], [2.97, 9.85, 10.81], [4.94, 11.77, 10.85], [-0.46, 9.52, 11.44], [0.77, 11.94, 11.63], [2.21, 8.3, 11.96], [2.87, 11.61, 12.0], [-0.74, 11.08, 12.0], [0.84, 7.22, 12.26], [3.51, 7.42, 12.56], [2.03, 9.81, 13.05], [4.52, 11.03, 13.16], [-0.25, 10.92, 13.94], [2.25, 12.14, 14.05], [5.21, 8.0, 14.6], [0.94, 8.23, 14.87], [5.0, 10.85, 15.08], [1.41, 10.28, 15.13], [-0.42, 7.14, 15.18], [3.49, 9.97, 15.38], [4.68, 12.4, 15.66], [-0.63, 10.18, 16.2], [1.41, 12.06, 16.32], [-0.42, 7.65, 17.09], [1.62, 9.53, 17.21], [3.27, 7.31, 17.76], [4.46, 9.73, 18.03], [1.41, 12.57, 18.23], [-0.41, 9.42, 18.28], [2.94, 8.86, 18.33], [0.05, 11.47, 18.54], [2.74, 11.7, 18.81], [5.7, 7.57, 19.36], [1.24, 8.78, 19.47], [3.42, 8.67, 20.25], [-1.04, 9.89, 20.36], [4.47, 12.26, 20.88], [0.2, 12.47, 21.16], [1.73, 8.6, 21.42], [5.07, 8.09, 21.42], [-1.17, 11.39, 21.47], [0.22, 7.72, 21.77], [1.41, 10.15, 21.99], [3.01, 7.94, 22.56], [5.11, 9.84, 22.64], [-1.15, 11.92, 23.37], [5.27, 7.3, 23.41], [2.52, 11.69, 24.29], [1.33, 7.39, 24.75], [5.23, 10.33, 24.57], [3.42, 7.06, 24.71], [-0.3, 6.63, 24.45], [3.92, 9.16, 24.95], [-0.35, 9.46, 25.02], [-1.65, 11.8, 25.69], [5.48, 6.48, 25.77], [3.04, 11.56, 48.41], [3.79, 10.05, 48.13], [5.33, 10.5, 47.5], [0.51, 8.65, 46.99], [-1.05, 7.55, 46.94], [2.97, 9.47, 46.78], [4.35, 7.17, 45.7], [3.12, 12.04, 45.58], [-0.09, 9.79, 45.41], [2.74, 10.62, 44.25], [4.66, 10.43, 44.3], [5.5, 7.55, 44.02], [2.65, 11.99, 42.91], [3.51, 9.11, 42.62], [5.44, 8.9, 42.68], [1.34, 9.7, 41.49], [5.02, 7.48, 41.36], [3.81, 12.28, 41.25], [5.08, 10.05, 40.22], [2.27, 11.88, 40.02], [5.93, 6.52, 39.98], [2.84, 8.87, 39.4], [4.35, 9.47, 38.8], [5.23, 8.03, 38.53], [5.67, 5.41, 37.08], [2.94, 12.6, 36.81], [2.77, 8.86, 36.21], [4.95, 6.89, 35.61], [5.03, 10.14, 35.57], [0.52, 7.7, 35.39], [3.48, 9.76, 34.35], [5.87, 5.93, 34.24], [4.26, 8.02, 34.1], [0.18, 8.82, 32.92], [2.1, 8.62, 32.98], [4.64, 10.05, 32.68], [5.43, 5.81, 31.55], [2.63, 11.63, 31.29], [4.57, 11.42, 31.35], [-1.08, 7.9, 30.17], [4.25, 9.91, 30.15], [-0.25, 6.2, 29.89], [2.63, 8.29, 29.12], [-0.35, 10.18, 28.65], [5.08, 9.02, 28.66], [0.59, 6.98, 28.07], [3.45, 11.92, 27.53], [3.86, 10.28, 27.46], [1.36, 7.24, 48.41], [2.11, 5.73, 48.13], [3.65, 6.18, 47.5], [5.78, 4.33, 46.99], [4.23, 3.22, 46.94], [1.29, 5.15, 46.78], [2.67, 2.85, 45.7], [1.44, 7.72, 45.58], [5.19, 5.47, 45.41], [1.06, 6.3, 44.25], [2.98, 6.11, 44.3], [3.82, 3.23, 44.02], [0.97, 7.67, 42.91], [1.83, 4.79, 42.62], [3.76, 4.58, 42.68], [-0.34, 5.38, 41.49], [3.34, 3.16, 41.36], [2.13, 7.96, 41.25], [3.4, 5.73, 40.22], [0.59, 7.56, 40.02], [4.25, 2.2, 39.98], [1.16, 4.55, 39.4], [2.67, 5.14, 38.8], [3.55, 3.71, 38.53], [3.99, 1.09, 37.08], [1.26, 8.28, 36.81], [1.09, 4.54, 36.21], [3.27, 2.57, 35.61], [3.35, 5.82, 35.57], [5.79, 3.38, 35.39], [1.8, 5.44, 34.35], [4.19, 1.61, 34.24], [2.58, 3.7, 34.1], [5.45, 4.5, 32.92], [0.42, 4.3, 32.98], [2.96, 5.73, 32.68], [3.7, 1.53, 31.57], [1.0, 7.22, 31.33], [2.93, 7.1, 31.35], [3.98, 3.61, 30.16], [2.57, 5.69, 29.98], [4.79, 1.87, 29.85], [0.92, 3.83, 28.55], [5.09, 5.85, 28.69], [3.57, 4.75, 28.63], [5.38, 2.99, 28.11], [1.83, 8.12, 27.62], [3.07, 7.25, 26.87], [-0.32, 2.92, 48.41], [0.43, 1.41, 48.13], [1.97, 1.86, 47.5], [4.1, 0.01, 46.99], [0.63, 11.87, 46.94], [6.56, 0.83, 46.78], [-0.93, 11.49, 45.7], [-0.24, 3.4, 45.58], [3.51, 1.15, 45.41], [6.33, 1.98, 44.25], [1.3, 1.79, 44.3], [0.23, 11.87, 44.02], [6.25, 3.35, 42.91], [0.15, 0.46, 42.62], [2.08, 0.26, 42.68], [4.93, 1.06, 41.49], [-0.26, 11.8, 41.36], [0.45, 3.64, 41.25], [1.72, 1.41, 40.22], [5.87, 3.24, 40.02], [0.65, 10.84, 39.98], [6.44, 0.23, 39.4], [0.99, 0.82, 38.8], [-0.04, 12.35, 38.53], [0.4, 9.73, 37.08], [-0.42, 3.96, 36.81], [6.37, 0.22, 36.21], [-0.32, 11.21, 35.61], [1.67, 1.5, 35.57], [2.2, 12.03, 35.39], [0.12, 1.12, 34.35], [0.6, 10.25, 34.24], [-1.01, 12.34, 34.1], [3.77, 0.18, 32.92], [3.78, 12.94, 32.98], [1.28, 1.41, 32.68], [0.1, 10.19, 31.61], [6.17, 2.92, 31.3], [1.13, 2.74, 31.32], [0.32, 12.27, 30.25], [0.72, 1.34, 29.98], [1.22, 10.61, 29.94], [4.36, 12.46, 28.85], [3.15, 1.62, 28.72], [1.68, 0.38, 28.6], [1.88, 11.75, 28.29], [-0.02, 3.26, 27.3], [0.52, 1.61, 27.15]], "relaxed_positions_A": [[4.47, 0.0, 7.59], [0.13, 1.48, 7.76], [5.86, 3.84, 8.54], [1.57, 4.08, 8.37], [1.29, 12.9, 8.83], [1.99, 6.14, 8.82], [0.29, 2.9, 8.86], [4.04, 5.75, 8.56], [2.8, 1.54, 9.21], [0.14, 5.94, 10.03], [6.6, 1.32, 10.07], [0.45, 3.37, 10.81], [2.42, 5.29, 10.85], [3.98, 3.04, 11.44], [5.2, 5.46, 11.63], [6.64, 1.82, 11.96], [0.35, 5.13, 12.0], [3.69, 4.6, 12.0], [5.27, 0.74, 12.26], [0.99, 0.94, 12.56], [-0.49, 3.33, 13.05], [2.0, 4.55, 13.16], [4.19, 4.44, 13.94], [-0.27, 5.66, 14.05], [2.69, 1.52, 14.6], [5.38, 1.75, 14.87], [2.48, 4.36, 15.08], [5.84, 3.8, 15.13], [4.01, 0.65, 15.18], [0.97, 3.49, 15.38], [2.16, 5.92, 15.66], [3.81, 3.69, 16.2], [5.85, 5.58, 16.32], [4.01, 1.17, 17.09], [6.05, 3.05, 17.21], [0.75, 0.83, 17.76], [1.94, 3.25, 18.03], [5.84, 6.09, 18.23], [4.02, 2.94, 18.28], [0.42, 2.38, 18.33], [4.48, 4.99, 18.54], [0.22, 5.22, 18.81], [3.18, 1.09, 19.36], [5.67, 2.3, 19.47], [0.9, 2.19, 20.25], [3.39, 3.41, 20.36], [1.94, 5.8, 20.88], [4.61, 6.01, 21.14], [6.16, 2.14, 21.41], [2.56, 1.58, 21.39], [3.25, 4.92, 21.46], [4.65, 1.26, 21.77], [5.83, 3.69, 21.95], [0.48, 1.46, 22.55], [2.5, 3.36, 22.56], [3.3, 5.4, 23.37], [2.75, 0.78, 23.39], [0.12, 5.07, 23.99], [5.79, 0.99, 24.76], [2.67, 3.77, 24.48], [0.86, 0.65, 24.65], [4.09, 0.34, 24.58], [1.3, 2.7, 24.89], [4.02, 2.81, 24.9], [2.69, 5.11, 25.65], [2.87, 0.32, 25.88], [0.04, 6.48, 7.59], [2.65, 7.96, 7.76], [1.42, 10.32, 8.54], [4.09, 10.56, 8.37], [5.73, 6.42, 8.83], [4.51, 12.62, 8.82], [2.81, 9.39, 8.86], [-0.4, 12.23, 8.56], [5.32, 8.02, 9.21], [2.66, 12.42, 10.03], [2.17, 7.81, 10.07], [2.97, 9.85, 10.81], [4.94, 11.77, 10.85], [-0.46, 9.52, 11.44], [0.77, 11.94, 11.63], [2.21, 8.3, 11.96], [2.87, 11.61, 12.0], [-0.74, 11.08, 12.0], [0.84, 7.22, 12.26], [3.51, 7.42, 12.56], [2.03, 9.81, 13.05], [4.52, 11.03, 13.16], [-0.25, 10.92, 13.94], [2.25, 12.14, 14.05], [5.21, 8.0, 14.6], [0.94, 8.23, 14.87], [5.0, 10.85, 15.08], [1.41, 10.28, 15.13], [-0.42, 7.14, 15.18], [3.49, 9.97, 15.38], [4.68, 12.4, 15.66], [-0.63, 10.18, 16.2], [1.41, 12.06, 16.32], [-0.42, 7.65, 17.09], [1.62, 9.53, 17.21], [3.27, 7.31, 17.76], [4.46, 9.73, 18.03], [1.41, 12.57, 18.23], [-0.41, 9.42, 18.28], [2.94, 8.86, 18.33], [0.05, 11.47, 18.54], [2.74, 11.7, 18.81], [5.7, 7.57, 19.36], [1.24, 8.78, 19.47], [3.42, 8.67, 20.25], [-1.04, 9.89, 20.36], [4.43, 12.25, 20.9], [0.16, 12.48, 21.14], [1.74, 8.62, 21.41], [5.08, 8.07, 21.42], [-1.2, 11.39, 21.47], [0.22, 7.75, 21.78], [1.42, 10.18, 21.97], [3.0, 7.95, 22.56], [5.09, 9.84, 22.63], [-1.17, 11.92, 23.37], [5.27, 7.27, 23.4], [2.57, 11.68, 24.28], [1.33, 7.4, 24.71], [5.21, 10.34, 24.56], [3.39, 7.09, 24.7], [-0.31, 6.64, 24.46], [3.91, 9.16, 24.93], [-0.36, 9.46, 24.99], [-1.63, 11.8, 25.69], [5.49, 6.5, 25.79], [3.03, 11.54, 48.41], [3.78, 10.04, 48.13], [5.33, 10.48, 47.5], [0.5, 8.64, 46.99], [-1.05, 7.53, 46.94], [2.96, 9.46, 46.78], [4.34, 7.15, 45.69], [3.11, 12.03, 45.58], [-0.09, 9.77, 45.4], [2.73, 10.6, 44.24], [4.65, 10.42, 44.3], [5.5, 7.54, 44.02], [2.65, 11.97, 42.91], [3.51, 9.09, 42.62], [5.44, 8.88, 42.68], [1.33, 9.69, 41.48], [5.01, 7.46, 41.35], [3.81, 12.26, 41.25], [5.08, 10.03, 40.22], [2.27, 11.87, 40.02], [5.92, 6.5, 39.97], [2.84, 8.85, 39.39], [4.35, 9.45, 38.8], [5.23, 8.01, 38.53], [5.66, 5.39, 37.07], [2.93, 12.59, 36.8], [2.77, 8.84, 36.21], [4.95, 6.87, 35.61], [5.03, 10.12, 35.56], [0.51, 7.69, 35.39], [3.47, 9.75, 34.35], [5.87, 5.92, 34.23], [4.26, 8.0, 34.1], [0.17, 8.81, 32.92], [2.1, 8.6, 32.97], [4.63, 10.03, 32.68], [5.43, 5.78, 31.54], [2.61, 11.58, 31.31], [4.55, 11.4, 31.37], [-1.1, 7.89, 30.16], [4.25, 9.92, 30.14], [-0.28, 6.19, 29.89], [2.7, 8.23, 29.1], [-0.35, 10.16, 28.66], [5.08, 9.01, 28.67], [0.59, 7.0, 28.07], [3.45, 11.92, 27.55], [3.86, 10.27, 27.44], [1.35, 7.22, 48.41], [2.1, 5.72, 48.13], [3.65, 6.16, 47.5], [5.78, 4.32, 46.99], [4.22, 3.21, 46.94], [1.28, 5.14, 46.78], [2.66, 2.83, 45.69], [1.43, 7.71, 45.58], [5.18, 5.45, 45.4], [1.05, 6.28, 44.24], [2.97, 6.1, 44.3], [3.82, 3.21, 44.02], [0.97, 7.65, 42.91], [1.83, 4.77, 42.62], [3.76, 4.56, 42.68], [-0.35, 5.36, 41.48], [3.33, 3.14, 41.35], [2.13, 7.94, 41.25], [3.4, 5.71, 40.22], [0.59, 7.55, 40.02], [4.24, 2.18, 39.97], [1.16, 4.53, 39.39], [2.67, 5.13, 38.8], [3.55, 3.69, 38.53], [3.98, 1.07, 37.07], [1.25, 8.27, 36.8], [1.09, 4.52, 36.21], [3.27, 2.55, 35.61], [3.35, 5.8, 35.56], [5.78, 3.37, 35.39], [1.79, 5.42, 34.35], [4.19, 1.6, 34.23], [2.58, 3.68, 34.1], [5.44, 4.49, 32.92], [0.42, 4.28, 32.97], [2.95, 5.71, 32.68], [3.7, 1.49, 31.56], [0.98, 7.19, 31.33], [2.9, 7.08, 31.36], [3.99, 3.59, 30.15], [2.55, 5.66, 30.0], [4.78, 1.85, 29.85], [0.92, 3.8, 28.52], [5.06, 5.84, 28.7], [3.55, 4.74, 28.65], [5.38, 2.94, 28.1], [1.85, 8.13, 27.63], [3.06, 7.25, 26.83], [-0.33, 2.9, 48.41], [0.42, 1.4, 48.13], [1.97, 1.84, 47.5], [4.1, -0.01, 46.99], [0.63, 11.85, 46.94], [6.55, 0.81, 46.78], [-0.93, 11.47, 45.69], [-0.25, 3.39, 45.58], [3.5, 1.13, 45.4], [6.32, 1.96, 44.24], [1.29, 1.78, 44.3], [0.22, 11.86, 44.02], [6.24, 3.33, 42.91], [0.15, 0.45, 42.62], [2.08, 0.24, 42.68], [4.93, 1.04, 41.48], [-0.26, 11.78, 41.35], [0.45, 3.62, 41.25], [1.72, 1.39, 40.22], [5.86, 3.23, 40.02], [0.65, 10.82, 39.97], [6.43, 0.21, 39.39], [0.99, 0.81, 38.8], [-0.05, 12.33, 38.53], [0.39, 9.71, 37.07], [-0.43, 3.95, 36.8], [6.36, 0.2, 36.21], [-0.33, 11.19, 35.61], [1.67, 1.48, 35.56], [2.19, 12.01, 35.39], [0.11, 1.1, 34.35], [0.59, 10.24, 34.23], [-1.02, 12.32, 34.1], [3.76, 0.17, 32.92], [3.78, 12.92, 32.97], [1.27, 1.39, 32.68], [0.1, 10.15, 31.6], [6.16, 2.89, 31.32], [1.12, 2.72, 31.33], [0.31, 12.24, 30.25], [0.72, 1.32, 29.99], [1.21, 10.59, 29.93], [4.39, 12.45, 28.84], [3.14, 1.6, 28.73], [1.68, 0.35, 28.62], [1.9, 11.77, 28.32], [-0.03, 3.21, 27.28], [0.52, 1.57, 27.11]], "largest_force_eV_per_A": 0.047}, "notes_on_the_results": {"warnings": ["In the joined cell, through much of the slab of Te₃SeO₈, some distances between neighbours have changed by about 0.4 Å beyond any strain, so it may no longer have the structure that is named."]}, "run_times": ["structure search with the learned potential PET-MAD and D3 (276 atoms): 1,335 s on 16 vCPUs (AMD EPYC).", "r²SCAN+rVV10 potentials and edges of a bulk crystal in our DFT code, 2 runs (22 to 24 atoms): 9 to 10 s each on 16 vCPUs (AMD EPYC).", "HSE06 band edges of a bulk crystal in our DFT code (22 atoms): 20 s on 60 vCPUs (AMD EPYC).", "HSE06 band edges of a bulk crystal in our DFT code (24 atoms): 25 s on 16 vCPUs (AMD EPYC).", "r²SCAN+rVV10 relaxation of a slab in our DFT code, 3 runs (132 to 276 atoms): 98 to 861 s each on 16 vCPUs (Intel Xeon).", "r²SCAN+rVV10 single point of a slab in our DFT code, 3 runs (132 to 276 atoms): 102 to 494 s each on 16 vCPUs (Intel Xeon)."]}